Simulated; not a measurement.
{"material": "P6₃/mmc Ru(0001) on R3m InGaZnO₄(11-20)", "family": "metals on semiconductors and insulators", "design": {"substrate": "InGaZnO4", "film": "Ru", "fit": 1}, "method": "One abrupt interface between two stoichiometric slabs in vacuum, at 0 K, with the film strained to the substrate. Indices are on the axes of each space group's standard setting. Each crystal was relaxed beforehand in r²SCAN+rVV10 in VASP. The learned potential PET-MAD ranked its faces and endings, and with D3 chose the arrangement, and but for magnetic metals and some other magnets set the film's thinning and inner displacements and each slab's far face, which DFT holds as they are. r²SCAN+rVV10 in our DFT code (PAW, 480 eV, dipole correction) relaxed up to 6 Å on each side of the interface, and the same atoms of each slab alone, for up to three pairs of endings. The values are those of the pair with the highest work of separation less the cost of its two cuts, which is the potential's less what the bare slabs gain in DFT. Band edges are those of the unstrained bulk crystals in HSE06, plus any spin–orbit shift from r²SCAN in VASP, lined up by the atoms' potentials in each slab's middle, and followed to the interface along any field there.", "check_against_measurements": {"summary": "The barriers were compared with published measurements on 249 pairs, whatever face was measured and with a pair's two barriers related by its measured gap, and were 0.45 eV off for electrons and 0.53 for holes (root mean square), with the largest misses on wide gaps. Their differences between two substrates under one metal beat predicting none, though for electrons only narrowly without the gaps of over 5 eV, but those between two metals on one substrate didn't: they were 0.44 eV off against 0.38, though 70% of those measured at 0.2 eV or more had the right sign. The works were compared with those of 62 pairs, mostly from liquid drops on ceramics or glass and then raised by 28% (the median by which the solid metals' calculated surface energies exceed their liquids' measured surface tensions), and were 0.76 J/m² too high on average, most of all on nitrides, SiC and diamond, and their differences were worse than predicting none (1.04 against 0.54 J/m²). The dipole is unchecked. Where two metals' barriers were calculated to differ by 0.65 eV or more, the measured difference was typically a third of that, so a ranking of metals is the calculation's, and may not hold in real contacts. The 25 electron barriers that were calculated at 0.6 eV or less, with 1.5 eV or more for holes, were 0.5 eV too low on average. About a fifth of the library was added after this comparison: most of its magnets, ordered alloys and semimetals, every crystal of over 24 atoms, and those with Pr, Nd or a noble gas. Eleven electron barriers with those metals, seven of them Cr's, were then 0.77 eV off, or 0.43 without Cr on BN, which was 2.2 eV too low. Three more were stopped unfinished.", "properties": {"electron barrier": {"bar": "missed, with an error in a change of substrate of 0.63 eV, against a bar of 0.40 and 1.31 for predicting no change", "least_change_taken_as_resolved": "0.65 eV"}, "hole barrier": {"bar": "missed, with an error in a change of substrate of 0.80 eV, against a bar of 0.40 and 1.71 for predicting no change", "least_change_taken_as_resolved": "0.8 eV"}}, "failed": {"a barrier's change between two metals on one substrate": "an error of 0.44 eV, against a bar of 0.40 and 0.38 for predicting no change", "work of separation": "an error in a change of 1.04 J/m², against a bar of 0.45 and 0.54 for predicting no change"}}, "known_limit": "Against measurements of liquid metals on crystals with a gap, this method's works of separation did worse than predicting no change. They are those of ideal, clean faces, and can be many times the measured ones, above all on diamond, SiC and nitrides. Our DFT code often warns that a k-mesh, which is shifted off Γ, lacks the crystal's symmetry. For 107 bulk crystals with that warning, the HSE06 gaps were within 0.1 eV of VASP's. Its effect on the slabs is untested.", "warnings": ["InGaZnO₄ is a small ordered cell, which stands for a crystal whose mixed atoms are usually disordered. Its gap and band edges may differ from a random one's by a few tenths of an eV.", "Nothing tests how far the two crystals would react in time, or whether this interface could be grown. Other faces, endings or oxygen contents can give very different values."], "caution": "Some of these results are doubtful; see the notes after them.", "substrate": {"formula": "InGaZnO4", "space_group": "R3m", "lattice_lengths_A": [3.31, 3.31, 25.721], "face": "(11-20)", "cells_in_the_ending": 1, "outer_planes_before_relaxing": "InGaZnO₄, InGaZnO₄ at 1.7 Å", "on_the_relaxed_bare_face": "each element's outermost atom lies at a depth of 0.0 Å for O, 0.3 Å for In, 0.3 Å for Ga and 0.4 Å for Zn", "hse06_gap_eV": 2.99, "r2scan_rvv10_gap_without_spin_orbit_coupling_eV": 1.71, "spin_orbit_coupling_included": true, "bare_ionisation_energy_eV": 7.15, "bare_electron_affinity_eV": 4.16}, "film": {"formula": "Ru", "space_group": "P6_3/mmc", "lattice_lengths_A": [2.699, 2.699, 4.267], "face": "(0001)", "cells_in_the_ending": 1, "outer_planes_before_relaxing": "Ru, Ru at 2.1 Å", "note": "The lattice lengths are the unstrained crystal's, and the bare levels the strained film's.", "bare_work_function_eV": 5.18}, "fit": "16 cells of Ru(0001) on 2 of InGaZnO₄(11-20), with [10-10] along [2-201], in 98.3 Å² and 250 atoms; the film is strained by +0.4% and −3.0% in the plane and +0.8% along its normal", "values": {"electron_barrier_eV": 0.16, "hole_barrier_eV": 2.82, "work_of_separation_J_per_m2": 1.76, "shortest_distance_across_A": 2.11, "interface_dipole_eV": 0.86}, "standard_errors": {"electron_barrier_eV": 0.2, "hole_barrier_eV": 0.2, "interface_dipole_eV": 0.2}, "definitions": {"electron_barrier_eV": "The substrate's conduction edge less the Fermi level.", "hole_barrier_eV": "The Fermi level less the substrate's valence edge.", "work_of_separation_J_per_m2": "The energy to part the interface into two relaxed slabs, with the film still strained.", "shortest_distance_across_A": "The shortest distance between an atom of the substrate and one of the film.", "interface_dipole_eV": "How far joining raises the film's levels against the substrate's, from where a common vacuum level puts them.", "standard_errors": "Rough allowances for tied endings, a field in a slab, charge in r²SCAN's bands or a semimetal's gap on the k-mesh. They aren't statistical, and leave out the method's own error."}, "search": ["the learned potential PET-MAD, with D3's dispersion, relaxed 32 placings, and has a work of separation of 1.71 J/m² for this one", "InGaZnO₄ ends, before relaxing and in one cell of its face, in InGaZnO₄, InGaZnO₄ at 1.7 Å", "Ru ends, before relaxing and in one cell of its face, in Ru, Ru at 2.1 Å"], "other_endings": [], "bonding": "shortest distance across 2.11 Å (Ru–O, the film's atom first); contacts within 1.17 times their covalent radii and 0.7 Å of both atoms' shortest: Ru–O 10.2 per nm² at 2.11–2.44 Å, Ru–Ga 4.1 per nm² at 2.44–2.85 Å, Ru–Zn 4.1 per nm² at 2.52–2.82 Å, Ru–In 3.1 per nm² at 2.52–2.78 Å", "structure": {"cell_A": [[-3.822, 8.574, 0.0], [-11.466, 0.0, 0.0], [0.0, 0.0, 43.2]], "symbols": "Zn In Ga O O O O Zn In Ga O O O O Zn In Ga O O O O Zn In Ga O O O O Zn In Ga O O O O Zn In Ga O O O O Zn In Ga O O O O Zn In Ga O O O O Zn In Ga O O O O Zn In Ga O O O O Zn In Ga O O O O Zn In Ga O O O O Zn In Ga O O O O Zn In Ga O O O O Zn In Ga O O O O Zn In Ga O O O O Zn In Ga O O O O Zn In Ga O O O O Zn In Ga O O O O Zn In Ga O O O O Zn In Ga O O O O Zn In Ga O O O O Ru Ru Ru Ru Ru Ru Ru Ru Ru Ru Ru Ru Ru Ru Ru Ru Ru Ru Ru Ru Ru Ru Ru Ru Ru Ru Ru Ru Ru Ru Ru Ru Ru Ru Ru Ru Ru Ru Ru Ru Ru Ru Ru Ru Ru Ru Ru Ru Ru Ru Ru Ru Ru Ru Ru Ru Ru Ru Ru Ru Ru Ru Ru Ru Ru Ru Ru Ru Ru Ru Ru Ru Ru Ru Ru Ru Ru Ru Ru Ru Ru Ru Ru Ru Ru Ru Ru Ru Ru Ru Ru Ru Ru Ru Ru Ru", "substrate_atoms": 154, "positions_from_the_learned_potential_A": [[-11.1, 0.28, 7.26], [-3.8, 3.44, 7.14], [-13.57, 6.02, 7.16], [-3.95, 5.73, 7.03], [-13.36, 7.83, 6.92], [-13.31, 4.18, 6.89], [-11.15, 2.14, 7.0], [-6.64, 8.57, 8.54], [-12.4, 3.05, 8.56], [-10.54, 6.09, 8.64], [-12.43, 6.1, 8.7], [-10.44, 8.07, 8.52], [-4.85, 4.14, 8.87], [-2.82, 2.0, 8.56], [-15.27, 8.55, 10.31], [-3.82, 2.96, 10.31], [-13.38, 6.05, 10.32], [-3.82, 6.18, 10.3], [-13.33, 8.07, 10.25], [-1.95, 4.1, 10.28], [-11.49, 1.94, 10.29], [-2.87, 0.01, 11.94], [-12.42, 3.03, 11.94], [-10.51, 6.06, 11.94], [-12.42, 6.07, 11.94], [-10.51, 8.02, 11.94], [-4.78, 4.11, 11.94], [-2.87, 1.97, 11.94], [-11.47, 0.01, 13.6], [-3.82, 3.03, 13.6], [-13.38, 6.06, 13.6], [-3.82, 6.07, 13.6], [-13.38, 8.02, 13.6], [-1.91, 4.11, 13.6], [-11.47, 1.97, 13.6], [-2.87, 0.01, 15.25], [-12.42, 3.03, 15.25], [-10.51, 6.06, 15.25], [-12.42, 6.07, 15.25], [-10.51, 8.02, 15.25], [-4.78, 4.11, 15.25], [-2.87, 1.97, 15.25], [-11.47, 0.01, 16.91], [-3.82, 3.03, 16.91], [-13.38, 6.06, 16.91], [-3.82, 6.07, 16.91], [-13.38, 8.02, 16.91], [-1.91, 4.11, 16.91], [-11.47, 1.97, 16.91], [-2.87, 0.01, 18.56], [-12.42, 3.03, 18.56], [-10.51, 6.06, 18.56], [-12.42, 6.07, 18.56], [-10.51, 8.02, 18.56], [-4.78, 4.11, 18.56], [-2.87, 1.97, 18.56], [-15.26, 8.53, 20.19], [-3.8, 3.06, 20.17], [-13.37, 6.05, 20.22], [-3.82, 6.08, 20.22], [-13.35, 8.04, 20.27], [-1.87, 4.1, 20.27], [-11.44, 1.92, 20.19], [-6.72, 8.55, 21.82], [-12.34, 2.86, 21.87], [-10.51, 6.06, 21.86], [-12.42, 6.19, 21.88], [-10.52, 8.04, 21.85], [-4.77, 4.1, 21.85], [-2.84, 1.95, 21.81], [-4.27, 8.52, 23.6], [-3.77, 3.02, 23.38], [-13.21, 5.79, 23.51], [-3.58, 6.08, 23.41], [-12.98, 8.2, 24.09], [-13.12, 3.92, 23.52], [-11.25, 1.81, 23.51], [-5.37, 0.28, 7.26], [-9.53, 3.44, 7.14], [-7.84, 6.02, 7.16], [-9.68, 5.73, 7.03], [-7.63, 7.83, 6.92], [-7.58, 4.18, 6.89], [-5.42, 2.14, 7.0], [-12.37, 8.57, 8.54], [-6.66, 3.05, 8.56], [-4.81, 6.09, 8.64], [-6.7, 6.1, 8.7], [-4.71, 8.07, 8.52], [-10.59, 4.14, 8.87], [-8.55, 2.0, 8.56], [-9.53, 8.55, 10.31], [-9.55, 2.96, 10.31], [-7.65, 6.05, 10.32], [-9.55, 6.18, 10.3], [-7.6, 8.07, 10.25], [-7.68, 4.1, 10.28], [-5.75, 1.94, 10.29], [-8.6, 0.01, 11.94], [-6.69, 3.03, 11.94], [-4.78, 6.06, 11.94], [-6.69, 6.07, 11.94], [-4.78, 8.02, 11.94], [-10.51, 4.11, 11.94], [-8.6, 1.97, 11.94], [-5.73, 0.01, 13.6], [-9.55, 3.03, 13.6], [-7.64, 6.06, 13.6], [-9.55, 6.07, 13.6], [-7.64, 8.02, 13.6], [-7.64, 4.11, 13.6], [-5.73, 1.97, 13.6], [-8.6, 0.01, 15.25], [-6.69, 3.03, 15.25], [-4.78, 6.06, 15.25], [-6.69, 6.07, 15.25], [-4.78, 8.02, 15.25], [-10.51, 4.11, 15.25], [-8.6, 1.97, 15.25], [-5.73, 0.01, 16.91], [-9.55, 3.03, 16.91], [-7.64, 6.06, 16.91], [-9.55, 6.07, 16.91], [-7.64, 8.02, 16.91], [-7.64, 4.11, 16.91], [-5.73, 1.97, 16.91], [-8.6, 0.01, 18.56], [-6.69, 3.03, 18.56], [-4.78, 6.06, 18.56], [-6.69, 6.07, 18.56], [-4.78, 8.02, 18.56], [-10.51, 4.11, 18.56], [-8.6, 1.97, 18.56], [-5.74, 0.02, 20.18], [-9.54, 3.02, 20.17], [-7.64, 6.05, 20.2], [-9.55, 6.08, 20.22], [-7.66, 8.02, 20.21], [-7.64, 4.1, 20.24], [-5.72, 1.99, 20.24], [-12.44, 8.56, 21.98], [-6.69, 3.03, 21.89], [-4.74, 6.03, 21.91], [-6.68, 6.09, 21.88], [-4.81, 8.01, 21.86], [-10.56, 4.1, 21.76], [-8.6, 1.97, 21.87], [-5.75, 0.05, 23.4], [-9.53, 3.2, 23.37], [-7.66, 6.08, 23.5], [-9.6, 5.96, 23.49], [-7.66, 8.12, 23.52], [-7.57, 4.11, 23.55], [-5.74, 1.98, 23.48], [-2.91, 1.57, 36.31], [-3.54, 2.98, 34.24], [-2.91, 1.56, 32.08], [-3.53, 2.97, 29.95], [-2.9, 1.5, 27.83], [-3.53, 2.93, 25.88], [-4.82, 5.86, 36.31], [-5.45, 7.27, 34.24], [-4.82, 5.85, 32.08], [-5.44, 7.27, 29.96], [-4.82, 5.84, 27.82], [-5.47, 7.24, 25.74], [-5.06, 3.18, 36.31], [-5.69, 4.59, 34.24], [-5.06, 3.17, 32.08], [-5.68, 4.58, 29.97], [-5.08, 3.14, 27.83], [-5.69, 4.59, 25.77], [-5.3, 0.5, 36.31], [-5.93, 1.91, 34.24], [-5.3, 0.49, 32.08], [-5.93, 1.89, 29.96], [-5.29, 0.5, 27.74], [-5.91, 1.93, 25.61], [-6.97, 7.47, 36.31], [-3.78, 0.3, 34.24], [-6.97, 7.46, 32.08], [-3.79, 0.3, 29.97], [-6.96, 7.49, 27.84], [-3.76, 0.22, 25.61], [-7.21, 4.79, 36.31], [-7.84, 6.2, 34.24], [-7.21, 4.78, 32.08], [-7.84, 6.19, 29.96], [-7.21, 4.72, 27.86], [-7.79, 6.16, 25.92], [-7.45, 2.11, 36.31], [-8.08, 3.52, 34.24], [-7.45, 2.1, 32.08], [-8.09, 3.49, 29.95], [-7.44, 2.1, 27.72], [-8.01, 3.54, 25.64], [-9.36, 6.4, 36.31], [-9.99, 7.8, 34.24], [-9.36, 6.38, 32.08], [-9.99, 7.81, 29.95], [-9.4, 6.36, 27.87], [-9.99, 7.73, 25.79], [-9.6, 3.72, 36.31], [-10.23, 5.12, 34.24], [-9.6, 3.71, 32.08], [-10.23, 5.1, 29.95], [-9.61, 3.69, 27.67], [-10.19, 5.2, 25.59], [-9.84, 1.04, 36.31], [-10.47, 2.44, 34.24], [-9.83, 1.03, 32.08], [-10.47, 2.45, 29.94], [-9.83, 1.06, 27.77], [-10.58, 2.36, 25.64], [-11.51, 8.0, 36.31], [-8.32, 0.84, 34.24], [-11.51, 7.99, 32.08], [-8.32, 0.85, 29.94], [-11.51, 8.01, 27.82], [-8.32, 0.79, 25.68], [-11.75, 5.32, 36.31], [-12.38, 6.73, 34.24], [-11.75, 5.31, 32.08], [-12.37, 6.71, 29.93], [-11.73, 5.29, 27.69], [-12.38, 6.79, 25.62], [-11.99, 2.64, 36.31], [-12.62, 4.05, 34.24], [-11.98, 2.63, 32.08], [-12.61, 4.06, 29.95], [-12.0, 2.66, 27.78], [-12.67, 4.02, 25.64], [-13.9, 6.93, 36.31], [-14.53, 8.34, 34.24], [-13.9, 6.92, 32.08], [-14.52, 8.33, 29.93], [-13.88, 6.89, 27.76], [-14.46, 8.31, 25.74], [-2.67, 4.25, 36.31], [-3.3, 5.66, 34.24], [-2.67, 4.24, 32.08], [-3.29, 5.66, 29.96], [-2.65, 4.29, 27.79], [-3.39, 5.66, 25.67], [-4.58, 8.54, 36.31], [-1.39, 1.37, 34.24], [-4.58, 8.53, 32.08], [-1.38, 1.37, 29.96], [-4.57, 8.53, 27.79], [-1.44, 1.36, 25.73]], "relaxed_positions_A": [[-11.1, 0.28, 7.26], [-3.8, 3.44, 7.14], [-13.57, 6.02, 7.16], [-3.95, 5.73, 7.03], [-13.36, 7.83, 6.92], [-13.31, 4.18, 6.89], [-11.15, 2.14, 7.0], [-6.64, 8.57, 8.54], [-12.4, 3.05, 8.56], [-10.54, 6.09, 8.64], [-12.43, 6.1, 8.7], [-10.44, 8.07, 8.52], [-4.85, 4.14, 8.87], [-2.82, 2.0, 8.56], [-15.27, 8.55, 10.31], [-3.82, 2.96, 10.31], [-13.38, 6.05, 10.32], [-3.82, 6.18, 10.3], [-13.33, 8.07, 10.25], [-1.95, 4.1, 10.28], [-11.49, 1.94, 10.29], [-2.87, 0.01, 11.94], [-12.42, 3.03, 11.94], [-10.51, 6.06, 11.94], [-12.42, 6.07, 11.94], [-10.51, 8.02, 11.94], [-4.78, 4.11, 11.94], [-2.87, 1.97, 11.94], [-11.47, 0.01, 13.6], [-3.82, 3.03, 13.6], [-13.38, 6.06, 13.6], [-3.82, 6.07, 13.6], [-13.38, 8.02, 13.6], [-1.91, 4.11, 13.6], [-11.47, 1.97, 13.6], [-2.87, 0.01, 15.25], [-12.42, 3.03, 15.25], [-10.51, 6.06, 15.25], [-12.42, 6.07, 15.25], [-10.51, 8.02, 15.25], [-4.78, 4.11, 15.25], [-2.87, 1.97, 15.25], [-11.47, 0.01, 16.91], [-3.82, 3.03, 16.91], [-13.38, 6.06, 16.91], [-3.82, 6.07, 16.91], [-13.38, 8.02, 16.91], [-1.91, 4.11, 16.91], [-11.47, 1.97, 16.91], [-2.87, 0.01, 18.56], [-12.42, 3.03, 18.56], [-10.51, 6.06, 18.56], [-12.42, 6.07, 18.56], [-10.51, 8.02, 18.56], [-4.78, 4.11, 18.56], [-2.87, 1.97, 18.56], [-15.26, 8.55, 20.2], [-3.8, 3.06, 20.18], [-13.37, 6.04, 20.23], [-3.81, 6.07, 20.2], [-13.36, 8.02, 20.26], [-1.86, 4.1, 20.26], [-11.44, 1.94, 20.17], [-6.73, 8.57, 21.83], [-12.35, 2.86, 21.88], [-10.49, 6.05, 21.89], [-12.4, 6.2, 21.88], [-10.51, 8.03, 21.83], [-4.76, 4.11, 21.85], [-2.85, 1.95, 21.79], [-4.25, 8.44, 23.59], [-3.79, 3.01, 23.4], [-13.21, 5.79, 23.51], [-3.56, 6.17, 23.36], [-12.97, 8.23, 24.13], [-13.13, 3.93, 23.51], [-11.32, 1.76, 23.47], [-5.37, 0.28, 7.26], [-9.53, 3.44, 7.14], [-7.84, 6.02, 7.16], [-9.68, 5.73, 7.03], [-7.63, 7.83, 6.92], [-7.58, 4.18, 6.89], [-5.42, 2.14, 7.0], [-12.37, 8.57, 8.54], [-6.66, 3.05, 8.56], [-4.81, 6.09, 8.64], [-6.7, 6.1, 8.7], [-4.71, 8.07, 8.52], [-10.59, 4.14, 8.87], [-8.55, 2.0, 8.56], [-9.53, 8.55, 10.31], [-9.55, 2.96, 10.31], [-7.65, 6.05, 10.32], [-9.55, 6.18, 10.3], [-7.6, 8.07, 10.25], [-7.68, 4.1, 10.28], [-5.75, 1.94, 10.29], [-8.6, 0.01, 11.94], [-6.69, 3.03, 11.94], [-4.78, 6.06, 11.94], [-6.69, 6.07, 11.94], [-4.78, 8.02, 11.94], [-10.51, 4.11, 11.94], [-8.6, 1.97, 11.94], [-5.73, 0.01, 13.6], [-9.55, 3.03, 13.6], [-7.64, 6.06, 13.6], [-9.55, 6.07, 13.6], [-7.64, 8.02, 13.6], [-7.64, 4.11, 13.6], [-5.73, 1.97, 13.6], [-8.6, 0.01, 15.25], [-6.69, 3.03, 15.25], [-4.78, 6.06, 15.25], [-6.69, 6.07, 15.25], [-4.78, 8.02, 15.25], [-10.51, 4.11, 15.25], [-8.6, 1.97, 15.25], [-5.73, 0.01, 16.91], [-9.55, 3.03, 16.91], [-7.64, 6.06, 16.91], [-9.55, 6.07, 16.91], [-7.64, 8.02, 16.91], [-7.64, 4.11, 16.91], [-5.73, 1.97, 16.91], [-8.6, 0.01, 18.56], [-6.69, 3.03, 18.56], [-4.78, 6.06, 18.56], [-6.69, 6.07, 18.56], [-4.78, 8.02, 18.56], [-10.51, 4.11, 18.56], [-8.6, 1.97, 18.56], [-5.74, 0.03, 20.19], [-9.54, 3.02, 20.18], [-7.65, 6.04, 20.21], [-9.56, 6.06, 20.21], [-7.67, 8.01, 20.19], [-7.64, 4.1, 20.23], [-5.72, 1.99, 20.22], [-12.42, 8.54, 21.96], [-6.68, 3.03, 21.9], [-4.73, 6.04, 21.88], [-6.67, 6.08, 21.85], [-4.82, 8.01, 21.82], [-10.53, 4.08, 21.81], [-8.59, 1.93, 21.84], [-5.73, 0.03, 23.38], [-9.52, 3.07, 23.39], [-7.61, 6.08, 23.5], [-9.57, 6.04, 23.51], [-7.65, 8.13, 23.52], [-7.6, 4.09, 23.54], [-5.75, 1.95, 23.48], [-2.92, 1.58, 36.35], [-3.55, 2.99, 34.28], [-2.92, 1.57, 32.12], [-3.54, 2.98, 29.95], [-2.9, 1.52, 27.84], [-3.54, 2.95, 25.91], [-4.83, 5.87, 36.35], [-5.46, 7.28, 34.28], [-4.83, 5.86, 32.12], [-5.46, 7.27, 29.96], [-4.84, 5.85, 27.8], [-5.47, 7.25, 25.75], [-5.07, 3.19, 36.35], [-5.7, 4.6, 34.28], [-5.07, 3.18, 32.12], [-5.69, 4.59, 29.97], [-5.08, 3.16, 27.84], [-5.71, 4.58, 25.79], [-5.31, 0.51, 36.35], [-5.94, 1.92, 34.28], [-5.3, 0.5, 32.12], [-5.94, 1.9, 29.95], [-5.3, 0.5, 27.76], [-5.92, 1.91, 25.64], [-6.98, 7.48, 36.35], [-3.79, 0.31, 34.28], [-6.98, 7.47, 32.12], [-3.79, 0.31, 29.97], [-6.97, 7.48, 27.84], [-3.76, 0.23, 25.64], [-7.22, 4.8, 36.35], [-7.85, 6.2, 34.28], [-7.22, 4.79, 32.12], [-7.85, 6.2, 29.97], [-7.21, 4.75, 27.87], [-7.8, 6.18, 25.93], [-7.46, 2.12, 36.35], [-8.09, 3.53, 34.28], [-7.45, 2.11, 32.12], [-8.1, 3.5, 29.96], [-7.45, 2.1, 27.76], [-8.03, 3.54, 25.69], [-9.37, 6.41, 36.35], [-10.0, 7.81, 34.28], [-9.37, 6.39, 32.12], [-9.99, 7.81, 29.96], [-9.4, 6.37, 27.88], [-9.99, 7.74, 25.8], [-9.61, 3.73, 36.35], [-10.24, 5.13, 34.28], [-9.6, 3.71, 32.12], [-10.24, 5.11, 29.97], [-9.61, 3.71, 27.72], [-10.2, 5.18, 25.64], [-9.85, 1.05, 36.35], [-10.48, 2.45, 34.28], [-9.84, 1.04, 32.12], [-10.47, 2.46, 29.93], [-9.83, 1.05, 27.81], [-10.56, 2.4, 25.71], [-11.52, 8.01, 36.35], [-8.33, 0.85, 34.28], [-11.52, 8.0, 32.12], [-8.32, 0.85, 29.94], [-11.5, 8.0, 27.84], [-8.33, 0.79, 25.71], [-11.76, 5.33, 36.35], [-12.39, 6.74, 34.28], [-11.75, 5.32, 32.12], [-12.38, 6.72, 29.94], [-11.74, 5.3, 27.74], [-12.4, 6.79, 25.64], [-12.0, 2.65, 36.35], [-12.63, 4.06, 34.28], [-11.99, 2.64, 32.12], [-12.62, 4.06, 29.95], [-12.01, 2.65, 27.81], [-12.67, 4.02, 25.68], [-13.91, 6.94, 36.35], [-14.54, 8.35, 34.28], [-13.9, 6.93, 32.12], [-14.53, 8.34, 29.95], [-13.89, 6.91, 27.8], [-14.46, 8.33, 25.78], [-2.68, 4.26, 36.35], [-3.31, 5.67, 34.28], [-2.68, 4.25, 32.12], [-3.31, 5.67, 29.95], [-2.66, 4.28, 27.81], [-3.37, 5.66, 25.71], [-4.59, 8.55, 36.35], [-1.4, 1.38, 34.28], [-4.59, 8.54, 32.12], [-1.39, 1.38, 29.96], [-4.58, 8.53, 27.81], [-1.41, 1.37, 25.76]], "largest_force_eV_per_A": 0.06}, "notes_on_the_results": {"warnings": ["The Fermi level has reached r²SCAN's own conduction band, whose carriers hold it back, so the barriers are less sure. The edges are read just behind the relaxed atoms."]}, "run_times": ["structure search with the learned potential PET-MAD and D3 (250 atoms): 847 s on 16 vCPUs (AMD EPYC).", "r²SCAN+rVV10 potentials and edges of a bulk crystal in our DFT code (7 atoms): 7 s on 16 vCPUs (AMD EPYC).", "HSE06 band edges of a bulk crystal in our DFT code (7 atoms): 10 s on 16 vCPUs (AMD EPYC).", "r²SCAN+rVV10 relaxation of a slab in our DFT code, 3 runs (96 to 250 atoms): 65 to 797 s each on 16 vCPUs (AMD EPYC).", "r²SCAN+rVV10 single point of a slab in our DFT code (250 atoms): 699 s on 60 vCPUs (Intel Xeon).", "r²SCAN+rVV10 single point of a slab in our DFT code, 2 runs (96 to 154 atoms): 61 to 194 s each on 16 vCPUs (AMD EPYC, Intel Xeon)."]}